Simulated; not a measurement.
{"material": "F-43m NbRuSb(100) on P4/nmm AcOCl(001)", "family": "junctions of semiconductors and insulators", "design": {"substrate": "AcOCl", "film": "NbRuSb", "fit": 1}, "method": "One abrupt interface between two stoichiometric slabs in vacuum, at 0 K, with the film strained to the substrate. Indices are on the axes of each space group's standard setting. Each crystal was relaxed beforehand in r²SCAN+rVV10 in VASP. The learned potential PET-MAD ranked its faces and endings, and with D3 chose the arrangement, and but for magnetic metals and some other magnets set the film's thinning and inner displacements and each slab's far face, which DFT holds as they are. r²SCAN+rVV10 in our DFT code (PAW, 480 eV, dipole correction) relaxed up to 6 Å on each side of the interface, and the same atoms of each slab alone, for up to three pairs of endings. The values are those of the pair with the highest work of separation less the cost of its two cuts, which is the potential's less what the bare slabs gain in DFT. Band edges are those of the unstrained bulk crystals in HSE06, plus any spin–orbit shift from r²SCAN in VASP, lined up by the atoms' potentials in each slab's middle, and followed to the interface along any field there.", "check_against_measurements": {"summary": "The valence offsets were compared with published measurements on 103 pairs, whatever face was measured, and the conduction offsets on 40, many of them derived from measured gaps. They were 0.91 and 0.93 eV off (root mean square). Half of the valence offsets were within 0.38 eV, but 19 missed by over 1 eV, and the worst by 3.9 eV. Sorted afterwards, those with a face that is said to be made neutral by a partly filled plane, or with a warning of a field, did no better than predicting no change, and those with a gap of over 6 eV were about 1.2 eV off. The work and the dipole are unchecked. About a fifth of the library was added after this comparison: most of its magnets, ordered alloys and semimetals, every crystal of over 24 atoms, and those with Pr, Nd or a noble gas.", "properties": {"valence offset": {"bar": "missed, with a mean error in a change of 0.92 eV, against a bar of 0.35 and 1.76 for predicting no change", "least_change_taken_as_resolved": "0.95 eV"}, "conduction offset": {"bar": "missed, with a mean error in a change of 0.70 eV, against a bar of 0.35 and 1.42 for predicting no change", "least_change_taken_as_resolved": "0.95 eV"}}}, "known_limit": "Our DFT code often warns that a k-mesh, which is shifted off Γ, lacks the crystal's symmetry. For 107 bulk crystals with that warning, the HSE06 gaps were within 0.1 eV of VASP's. Its effect on the slabs is untested.", "warnings": ["Nothing tests how far the two crystals would react in time, or whether this interface could be grown. Other faces, endings or oxygen contents can give very different values."], "caution": "Some of these results are doubtful; see the notes after them.", "substrate": {"formula": "AcOCl", "space_group": "P4/nmm", "lattice_lengths_A": [4.239, 4.239, 7.088], "face": "(001)", "cells_in_the_ending": 1, "outer_planes_before_relaxing": "Cl, Ac at 1.3 Å, O₂ at 2.6 Å", "on_the_relaxed_bare_face": "each element's outermost atom lies at a depth of 0.0 Å for Cl, 1.4 Å for Ac and 2.7 Å for O", "hse06_gap_eV": 5.69, "r2scan_rvv10_gap_without_spin_orbit_coupling_eV": 4.69, "spin_orbit_coupling_included": true, "bare_ionisation_energy_eV": 7.68, "bare_electron_affinity_eV": 1.99}, "film": {"formula": "NbRuSb", "space_group": "F-43m", "lattice_lengths_A": [6.15, 6.15, 6.15], "face": "(100)", "cells_in_the_ending": 2, "outer_planes_before_relaxing": "Ru, Nb₂Sb₂ at 1.5 Å", "on_the_relaxed_bare_face": "each element's outermost atom lies at a depth of 0.0 Å for Ru, 1.1 Å for Sb and 1.4 Å for Nb", "note": "The lattice lengths are the unstrained crystal's, and the bare levels the strained film's.", "hse06_gap_eV": 0.99, "r2scan_rvv10_gap_without_spin_orbit_coupling_eV": 0.56, "spin_orbit_coupling_included": true, "bare_ionisation_energy_eV": 4.51, "bare_electron_affinity_eV": 3.51}, "fit": "2 cells of NbRuSb(100) on 2 of AcOCl(001), with [001] along [110], in 35.9 Å² and 84 atoms; the film is strained by −2.5% and −2.5% in the plane and +2.5% along its normal", "values": {"valence_offset_eV": 3.56, "conduction_offset_eV": -1.13, "work_of_separation_J_per_m2": 1.08, "shortest_distance_across_A": 2.63, "interface_dipole_eV": 0.39, "alignment": "straddling (type I), with the lower conduction edge in NbRuSb and the higher valence edge in NbRuSb"}, "standard_errors": {}, "definitions": {"valence_offset_eV": "The film's valence edge less the substrate's.", "conduction_offset_eV": "The film's conduction edge less the substrate's.", "work_of_separation_J_per_m2": "The energy to part the interface into two relaxed slabs, with the film still strained.", "shortest_distance_across_A": "The shortest distance between an atom of the substrate and one of the film.", "interface_dipole_eV": "How far joining raises the film's levels against the substrate's, from where a common vacuum level puts them."}, "search": ["the learned potential PET-MAD, with D3's dispersion, relaxed 32 placings, and has a work of separation of 1.27 J/m² for this one", "AcOCl ends, before relaxing and in one cell of its face, in Cl, Ac at 1.3 Å, O₂ at 2.6 Å", "NbRuSb(100) is made neutral by a partly filled outer plane, and ends, before relaxing and in 2 cells of its face, in Ru, Nb₂Sb₂ at 1.5 Å"], "other_endings": [], "bonding": "shortest distance across 2.63 Å (Ru–Cl, the film's atom first); contacts within 1.17 times their covalent radii and 0.7 Å of both atoms' shortest: Ru–Cl 5.6 per nm² at 2.63 Å, Nb–Cl 5.6 per nm² at 2.71 Å, Sb–Ac 5.6 per nm² at 3.96 Å", "structure": {"cell_A": [[4.239, 4.239, 0.0], [-4.239, 4.239, 0.0], [0.0, 0.0, 60.48]], "symbols": "Cl Ac O O Ac Cl Cl Ac O O Ac Cl Cl Ac O O Ac Cl Cl Ac O O Ac Cl Cl Ac O O Ac Cl Cl Ac O O Ac Cl Ru Nb Sb Nb Sb Ru Ru Nb Sb Nb Sb Ru Ru Nb Sb Nb Sb Ru Ru Nb Sb Nb Sb Ru Ru Nb Sb Nb Sb Ru Ru Nb Sb Nb Sb Ru Ru Nb Sb Nb Sb Ru Ru Nb Sb Nb Sb Ru", "substrate_atoms": 36, "positions_from_the_learned_potential_A": [[-2.13, 4.25, 7.65], [0.0, 2.12, 9.01], [-4.23, 4.24, 10.26], [2.12, 2.12, 10.26], [-2.12, 4.24, 11.53], [0.0, 2.12, 12.83], [-2.12, 4.24, 14.7], [0.0, 2.12, 16.04], [0.0, 0.0, 17.31], [2.12, 2.12, 17.31], [-2.12, 4.24, 18.58], [0.0, 2.12, 19.92], [-2.12, 4.24, 21.79], [0.0, 2.1, 23.15], [-4.23, 4.24, 24.35], [-2.11, 6.36, 24.38], [-2.09, 4.24, 25.66], [0.0, 1.97, 26.92], [2.11, 4.25, 7.65], [0.0, 6.36, 9.01], [0.01, 4.24, 10.26], [-2.12, 2.12, 10.26], [2.12, 4.24, 11.53], [0.0, 6.36, 12.83], [2.12, 4.24, 14.7], [0.0, 6.36, 16.04], [0.0, 4.24, 17.31], [2.12, 6.36, 17.31], [2.12, 4.24, 18.58], [0.0, 6.36, 19.92], [2.12, 4.24, 21.79], [0.0, 6.38, 23.15], [0.01, 4.24, 24.38], [-2.11, 2.12, 24.38], [2.09, 4.24, 25.66], [0.01, 6.52, 26.92], [-4.23, 4.24, 52.83], [2.27, 4.25, 51.45], [0.01, 2.39, 51.75], [-2.27, 4.25, 51.45], [0.0, 6.1, 51.76], [-2.12, 2.13, 49.99], [2.12, 2.13, 49.98], [0.0, 6.36, 48.45], [-2.12, 4.25, 48.4], [0.0, 2.14, 48.45], [2.13, 4.25, 48.4], [0.0, 0.0, 46.86], [0.0, 4.24, 46.86], [2.12, 4.25, 45.28], [0.0, 2.12, 45.28], [-2.12, 4.25, 45.28], [0.0, 6.36, 45.28], [-2.12, 2.12, 43.71], [2.12, 2.12, 43.71], [0.0, 6.37, 42.13], [-2.12, 4.24, 42.13], [0.0, 2.13, 42.13], [2.12, 4.24, 42.13], [0.0, 0.0, 40.55], [0.0, 4.24, 40.55], [2.12, 4.25, 38.98], [0.0, 2.12, 38.98], [-2.12, 4.25, 38.98], [0.0, 6.36, 38.98], [-2.12, 2.12, 37.4], [2.12, 2.12, 37.4], [0.0, 6.37, 35.82], [-2.12, 4.24, 35.82], [0.0, 2.13, 35.82], [2.12, 4.24, 35.82], [0.0, 0.0, 34.25], [0.0, 4.24, 34.25], [2.13, 4.24, 32.68], [0.01, 2.13, 32.7], [-2.12, 4.24, 32.68], [0.01, 6.36, 32.7], [-2.12, 2.13, 31.12], [-2.11, 6.36, 31.12], [0.0, 6.31, 29.61], [-2.3, 4.25, 29.47], [0.0, 2.18, 29.61], [2.3, 4.25, 29.47], [0.0, 4.24, 28.24]], "relaxed_positions_A": [[-2.13, 4.25, 7.65], [0.0, 2.12, 9.01], [-4.23, 4.24, 10.26], [2.12, 2.12, 10.26], [-2.12, 4.24, 11.53], [0.0, 2.12, 12.83], [-2.12, 4.24, 14.7], [0.0, 2.12, 16.04], [0.0, 0.0, 17.31], [2.12, 2.12, 17.31], [-2.12, 4.24, 18.58], [0.0, 2.12, 19.92], [-2.12, 4.24, 21.79], [0.0, 2.11, 23.13], [-4.24, 4.24, 24.39], [-2.12, 6.36, 24.39], [-2.11, 4.24, 25.66], [0.0, 2.0, 27.0], [2.11, 4.25, 7.65], [0.0, 6.36, 9.01], [0.01, 4.24, 10.26], [-2.12, 2.12, 10.26], [2.12, 4.24, 11.53], [0.0, 6.36, 12.83], [2.12, 4.24, 14.7], [0.0, 6.36, 16.04], [0.0, 4.24, 17.31], [2.12, 6.36, 17.31], [2.12, 4.24, 18.58], [0.0, 6.36, 19.92], [2.12, 4.24, 21.79], [0.0, 6.37, 23.13], [0.0, 4.24, 24.41], [-2.12, 2.12, 24.39], [2.11, 4.24, 25.66], [0.0, 6.48, 27.0], [-4.23, 4.24, 52.98], [2.27, 4.25, 51.59], [0.0, 2.38, 51.9], [-2.27, 4.25, 51.6], [0.0, 6.1, 51.9], [-2.12, 2.12, 50.13], [2.12, 2.13, 50.13], [0.0, 6.35, 48.6], [-2.12, 4.24, 48.55], [0.0, 2.14, 48.59], [2.13, 4.24, 48.55], [0.0, 0.0, 47.01], [0.0, 4.24, 47.01], [2.12, 4.24, 45.43], [0.0, 2.12, 45.43], [-2.12, 4.24, 45.43], [0.0, 6.36, 45.43], [-2.12, 2.12, 43.85], [2.12, 2.12, 43.85], [0.0, 6.36, 42.28], [-2.12, 4.24, 42.28], [0.0, 2.12, 42.28], [2.12, 4.24, 42.28], [0.0, 0.0, 40.7], [0.0, 4.24, 40.7], [2.12, 4.24, 39.13], [0.0, 2.12, 39.12], [-2.12, 4.24, 39.13], [0.0, 6.36, 39.12], [-2.12, 2.12, 37.55], [2.12, 2.12, 37.55], [0.0, 6.36, 35.97], [-2.12, 4.24, 35.97], [0.0, 2.12, 35.97], [2.12, 4.24, 35.97], [0.0, 0.0, 34.39], [0.0, 4.24, 34.39], [2.13, 4.24, 32.81], [0.0, 2.12, 32.83], [-2.12, 4.24, 32.81], [0.0, 6.36, 32.83], [-2.12, 2.12, 31.27], [-2.12, 6.36, 31.27], [0.0, 6.34, 29.71], [-2.28, 4.24, 29.62], [0.0, 2.14, 29.7], [2.28, 4.24, 29.62], [0.0, 4.24, 28.39]], "largest_force_eV_per_A": 0.011}, "notes_on_the_results": {"warnings": ["Alone, the slab of NbRuSb has states deep in its gap, as a face that isn't fully reconstructed does. Its bare levels, the dipole and the work may therefore be far from a real surface's, and so may the line-up where the crystals hardly bond.", "The joined cell has next to no gap in r²SCAN, so the offsets depend on how the states there are filled."]}, "run_times": ["structure search with the learned potential PET-MAD and D3 (84 atoms): 145 s on 16 vCPUs (AMD EPYC).", "r²SCAN+rVV10 potentials and edges of a bulk crystal in our DFT code (6 atoms): 10 s on 16 vCPUs (AMD EPYC).", "HSE06 band edges of a bulk crystal in our DFT code (6 atoms): 66 s on 16 vCPUs (AMD EPYC).", "r²SCAN+rVV10 potentials and edges of a bulk crystal in our DFT code (3 atoms): 7 s on 16 vCPUs (Intel Xeon).", "HSE06 band edges of a bulk crystal in our DFT code (3 atoms): 9 s on 16 vCPUs (AMD EPYC).", "r²SCAN+rVV10 relaxation of a slab in our DFT code, 3 runs (36 to 84 atoms): 86 to 4,260 s each on 16 vCPUs (AMD EPYC, Intel Xeon).", "r²SCAN+rVV10 single point of a slab in our DFT code, 2 runs (36 to 84 atoms): 61 to 1,099 s each on 16 vCPUs (AMD EPYC).", "r²SCAN+rVV10 relaxation of a slab in our DFT code (48 atoms): 157 s on 16 vCPUs (AMD EPYC).", "r²SCAN+rVV10 single point of a slab in our DFT code (48 atoms): 42 s on 16 vCPUs (AMD EPYC)."]}